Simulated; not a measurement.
{"series": "Selective deposition: MoO₂Cl₂ [dichlorodioxomolybdenum] on a layer of each inhibitor on bare TiN(100)", "what_changes": "the inhibitor", "about": "These values are gathered from the members' own records, and the series may have further members that aren't given here. A pair of members is compared in the methods that have both. The methods disagree on it if two put it in opposite orders, each by more than any stated margin, and it's otherwise too close to tell if one is within that margin. Signs are counted likewise. A percentage is null where the mean size is within the margin. Agreement between methods doesn't show that they're right.", "quantities": [{"quantity": "the whole precursor's adsorption energy on the full layer, in eV", "methods_and_checks": ["Plane-wave PAW DFT on slabs in the DFT code. Learned potentials proposed the structures, r²SCAN+rVV10 converged them, and any other method is a single point on those. Energies have no zero-point terms. Each member has the fastest of its searched reactions, by transition-state theory at 250 °C and 10 Pa, so the sort can change along the series. A product can fall back until its by-product leaves, or until a further step uses it up, which is assumed to take a second. An H atom that splits off an arriving molecule on a metal is assumed not to return. The layer is one packing in a small periodic cell, on an ideal slab, and a missing molecule repeats in every cell. A real layer has a range of gaps, and boundaries and dirt, and can spread aside to make room. A co-reactant can also change it, as by hydrolysing a silane's remaining ligands. So these numbers don't say whether a real film grows. No barrier in a layer has been checked against a measurement. Forty cases on layers were searched again, from another seed and with twice the effort. In r²SCAN+rVV10, 76 bound states moved by 0.06 eV on average (5% of the binding), and three were lower by 0.2 to 0.9 eV. 126 reactions' tops moved by 0.15 eV (13% of their mean distance from the gas's level): 12 were lower by 0.2 to 1.3 eV, and 14 higher by 0.2 to 1.0. So the fastest rate at 250 °C moved over a hundredfold on 17 of 75 faces. Both searches share their potentials and their rules for sites, and can miss the same path. These are calculated steps on ideal slabs, and no forecast of whether or where a film grows, even where the methods agree. A rule that we built on such steps called 22 of 50 published cases of selective deposition rightly (44%), where always saying “no selectivity” gets 25."], "members": [{"member": "AcOH [acetic acid]", "note": "It's held by a transfer of charge, with no bond, and so this depends on its coverage.", "r²SCAN+rVV10": -0.81, "rev-vdW-DF2": -0.61, "optB88-vdW": -0.79}, {"member": "BuCCH [1-hexyne]", "r²SCAN+rVV10": -0.52, "rev-vdW-DF2": -0.44, "optB88-vdW": -0.6}, {"member": "BuNH₂ [butylamine]", "note": "It binds more strongly beyond a barrier to its entry.", "r²SCAN+rVV10": -0.65, "rev-vdW-DF2": -0.55, "optB88-vdW": -0.71}, {"member": "BuPO₃H₂ [butylphosphonic acid]", "r²SCAN+rVV10": -0.52, "rev-vdW-DF2": -0.43, "optB88-vdW": -0.57}, {"member": "BuSH [butanethiol]", "r²SCAN+rVV10": -0.38, "rev-vdW-DF2": -0.32, "optB88-vdW": -0.45}, {"member": "CF₃COOH [trifluoroacetic acid]", "r²SCAN+rVV10": -0.3, "rev-vdW-DF2": -0.21, "optB88-vdW": -0.35}, {"member": "CF₃C₂H₄SH [3,3,3-trifluoropropanethiol]", "r²SCAN+rVV10": -0.31, "rev-vdW-DF2": -0.2, "optB88-vdW": -0.35}, {"member": "EtI [iodoethane]", "r²SCAN+rVV10": -3.67, "rev-vdW-DF2": -3.13, "optB88-vdW": -3.35}, {"member": "EtOH [ethanol]", "note": "It's held by a transfer of charge, with no bond, and so this depends on its coverage.", "r²SCAN+rVV10": -0.67, "rev-vdW-DF2": -0.56, "optB88-vdW": -0.74}, {"member": "EtSH [ethanethiol]", "r²SCAN+rVV10": -0.29, "rev-vdW-DF2": -0.24, "optB88-vdW": -0.36}, {"member": "Et₂S [diethyl sulfide]", "r²SCAN+rVV10": -3.03, "rev-vdW-DF2": -2.49, "optB88-vdW": -2.77}, {"member": "HCOOH [formic acid]", "r²SCAN+rVV10": -0.6, "rev-vdW-DF2": -0.46, "optB88-vdW": -0.62}, {"member": "Hacac [acetylacetone (enol)]", "note": "It's held by a transfer of charge, with no bond, and so this depends on its coverage.", "r²SCAN+rVV10": -1.09, "rev-vdW-DF2": -0.88, "optB88-vdW": -1.07}, {"member": "HexSH [hexanethiol]", "r²SCAN+rVV10": -0.36, "rev-vdW-DF2": -0.3, "optB88-vdW": -0.44}, {"member": "Hhfac [hexafluoroacetylacetone (enol)]", "r²SCAN+rVV10": -0.41, "rev-vdW-DF2": -0.28, "optB88-vdW": -0.45}, {"member": "Hthd [2,2,6,6-tetramethyl-3,5-heptanedione (enol)]", "note": "It binds more strongly beyond a barrier to its entry. It's held by a transfer of charge, with no bond, and so this depends on its coverage.", "r²SCAN+rVV10": -1.53, "rev-vdW-DF2": -1.03, "optB88-vdW": -1.34}, {"member": "IMe [1,3-dimethylimidazol-2-ylidene]", "r²SCAN+rVV10": -3.72, "rev-vdW-DF2": -2.96, "optB88-vdW": -3.22}, {"member": "IiPr [1,3-diisopropylimidazol-2-ylidene]", "r²SCAN+rVV10": -4.01, "rev-vdW-DF2": -3.33, "optB88-vdW": -3.62}, {"member": "OctSH [1-octanethiol]", "r²SCAN+rVV10": -0.35, "rev-vdW-DF2": -0.3, "optB88-vdW": -0.43}, {"member": "PhPO₃H₂ [phenylphosphonic acid]", "note": "It's held by a transfer of charge, with no bond, and so this depends on its coverage.", "r²SCAN+rVV10": -0.86, "rev-vdW-DF2": -0.69, "optB88-vdW": -0.88}, {"member": "PhSH [benzenethiol]", "rev-vdW-DF2": -1.07, "optB88-vdW": -1.36}, {"member": "Si(nBu)(OH)₃ [butyltrihydroxysilane]", "r²SCAN+rVV10": -0.39, "rev-vdW-DF2": -0.32, "optB88-vdW": -0.46}, {"member": "Si(nPr)Cl₃ [trichloro(propyl)silane]", "r²SCAN+rVV10": -3.58, "rev-vdW-DF2": -3.06, "optB88-vdW": -3.25}, {"member": "SiH₃(nBu) [butylsilane]", "note": "It binds more strongly beyond a barrier to its entry.", "r²SCAN+rVV10": -0.3, "rev-vdW-DF2": -0.26, "optB88-vdW": -0.38}, {"member": "SiMe₂(NMe₂)₂ [bis(dimethylamino)dimethylsilane]", "r²SCAN+rVV10": -4.08, "rev-vdW-DF2": -3.39, "optB88-vdW": -3.66}, {"member": "SiMe₃(NHSiMe₃) [hexamethyldisilazane]", "r²SCAN+rVV10": -3.69, "rev-vdW-DF2": -3.02, "optB88-vdW": -3.29}, {"member": "SiPh(OMe)₃ [trimethoxy(phenyl)silane]", "r²SCAN+rVV10": -5.22, "rev-vdW-DF2": -4.45, "optB88-vdW": -4.75}, {"member": "aniline", "note": "It binds more strongly beyond a barrier to its entry.", "r²SCAN+rVV10": -0.41, "rev-vdW-DF2": -0.35, "optB88-vdW": -0.48}, {"member": "benzotriazole", "r²SCAN+rVV10": -0.48, "rev-vdW-DF2": -0.41, "optB88-vdW": -0.56}, {"member": "butanal", "note": "It binds more strongly beyond a barrier to its entry.", "r²SCAN+rVV10": -0.6, "rev-vdW-DF2": -0.52, "optB88-vdW": -0.76}, {"member": "ethanedithiol [1,2-ethanedithiol]", "r²SCAN+rVV10": -2.28, "rev-vdW-DF2": -1.7, "optB88-vdW": -1.96}, {"member": "hexyne [3-hexyne]", "r²SCAN+rVV10": -3.56, "rev-vdW-DF2": -2.8, "optB88-vdW": -2.97}, {"member": "iPrOH [isopropanol]", "note": "It's held by a transfer of charge, with no bond, and so this depends on its coverage.", "r²SCAN+rVV10": -0.93, "rev-vdW-DF2": -0.78, "optB88-vdW": -1.01}, {"member": "nPrCOOH [butanoic acid]", "note": "It's held by a transfer of charge, with no bond, and so this depends on its coverage.", "r²SCAN+rVV10": -0.79, "rev-vdW-DF2": -0.6, "optB88-vdW": -0.82}, {"member": "pyridine", "note": "It's held by a transfer of charge, with no bond, and so this depends on its coverage.", "r²SCAN+rVV10": -1.21, "rev-vdW-DF2": -0.92, "optB88-vdW": -1.15}, {"member": "pyrrole", "r²SCAN+rVV10": -2.4, "rev-vdW-DF2": -1.62, "optB88-vdW": -1.97}, {"member": "tBuCOOH [pivalic acid]", "note": "It's held by a transfer of charge, with no bond, and so this depends on its coverage.", "r²SCAN+rVV10": -0.66, "rev-vdW-DF2": -0.53, "optB88-vdW": -0.7}, {"member": "thiophene", "r²SCAN+rVV10": -1.89, "rev-vdW-DF2": -1.33, "optB88-vdW": -1.6}, {"member": "toluidine [p-toluidine]", "r²SCAN+rVV10": -0.52, "rev-vdW-DF2": -0.43, "optB88-vdW": -0.59}, {"member": "triazole [1,2,4-triazole]", "r²SCAN+rVV10": -0.99, "rev-vdW-DF2": -0.84, "optB88-vdW": -1.0}]}, {"quantity": "the energy of the fastest reaction's top on the full layer, from the reactants, in eV"}, {"quantity": "the whole precursor's adsorption energy on the layer with one molecule missing, in eV", "methods_and_checks": ["Plane-wave PAW DFT on slabs in the DFT code. Learned potentials proposed the structures, r²SCAN+rVV10 converged them, and any other method is a single point on those. Energies have no zero-point terms. Each member has the fastest of its searched reactions, by transition-state theory at 250 °C and 10 Pa, so the sort can change along the series. A product can fall back until its by-product leaves, or until a further step uses it up, which is assumed to take a second. An H atom that splits off an arriving molecule on a metal is assumed not to return. The layer is one packing in a small periodic cell, on an ideal slab, and a missing molecule repeats in every cell. A real layer has a range of gaps, and boundaries and dirt, and can spread aside to make room. A co-reactant can also change it, as by hydrolysing a silane's remaining ligands. So these numbers don't say whether a real film grows. No barrier in a layer has been checked against a measurement. Forty cases on layers were searched again, from another seed and with twice the effort. In r²SCAN+rVV10, 76 bound states moved by 0.06 eV on average (5% of the binding), and three were lower by 0.2 to 0.9 eV. 126 reactions' tops moved by 0.15 eV (13% of their mean distance from the gas's level): 12 were lower by 0.2 to 1.3 eV, and 14 higher by 0.2 to 1.0. So the fastest rate at 250 °C moved over a hundredfold on 17 of 75 faces. Both searches share their potentials and their rules for sites, and can miss the same path. These are calculated steps on ideal slabs, and no forecast of whether or where a film grows, even where the methods agree. A rule that we built on such steps called 22 of 50 published cases of selective deposition rightly (44%), where always saying “no selectivity” gets 25."], "members": [{"member": "AcOH [acetic acid]", "r²SCAN+rVV10": -3.0, "rev-vdW-DF2": -2.29, "optB88-vdW": -2.64}, {"member": "BuCCH [1-hexyne]", "note": "It binds more strongly beyond a barrier to its entry.", "r²SCAN+rVV10": -0.69, "rev-vdW-DF2": -0.55, "optB88-vdW": -0.78}, {"member": "BuNH₂ [butylamine]", "r²SCAN+rVV10": -4.92, "rev-vdW-DF2": -4.22, "optB88-vdW": -4.48}, {"member": "BuPO₃H₂ [butylphosphonic acid]", "note": "It's held by a transfer of charge, with no bond, and so this depends on its coverage.", "r²SCAN+rVV10": -0.8, "rev-vdW-DF2": -0.58}, {"member": "CF₃COOH [trifluoroacetic acid]", "r²SCAN+rVV10": -2.1, "rev-vdW-DF2": -1.3, "optB88-vdW": -1.72}, {"member": "EtI [iodoethane]", "r²SCAN+rVV10": -4.53, "rev-vdW-DF2": -3.87, "optB88-vdW": -4.1}, {"member": "EtOH [ethanol]", "r²SCAN+rVV10": -4.07, "rev-vdW-DF2": -3.37, "optB88-vdW": -3.64}, {"member": "EtSH [ethanethiol]", "r²SCAN+rVV10": -3.15, "rev-vdW-DF2": -2.45, "optB88-vdW": -2.75}, {"member": "Et₂S [diethyl sulfide]", "r²SCAN+rVV10": -4.53, "rev-vdW-DF2": -3.87, "optB88-vdW": -4.03}, {"member": "HCOOH [formic acid]", "r²SCAN+rVV10": -2.42, "rev-vdW-DF2": -1.59, "optB88-vdW": -1.92}, {"member": "Hacac [acetylacetone (enol)]", "note": "It binds more strongly beyond a barrier to its entry. It's held by a transfer of charge, with no bond, and so this depends on its coverage.", "r²SCAN+rVV10": -1.14, "rev-vdW-DF2": -0.86, "optB88-vdW": -1.07}, {"member": "HexSH [hexanethiol]", "r²SCAN+rVV10": -3.37, "rev-vdW-DF2": -2.68, "optB88-vdW": -2.97}, {"member": "Hhfac [hexafluoroacetylacetone (enol)]", "r²SCAN+rVV10": -2.97, "rev-vdW-DF2": -2.25, "optB88-vdW": -2.57}, {"member": "Hthd [2,2,6,6-tetramethyl-3,5-heptanedione (enol)]", "r²SCAN+rVV10": -4.82, "rev-vdW-DF2": -4.06, "optB88-vdW": -4.34}, {"member": "IMe [1,3-dimethylimidazol-2-ylidene]", "r²SCAN+rVV10": -4.77, "rev-vdW-DF2": -4.06, "optB88-vdW": -4.36}, {"member": "IiPr [1,3-diisopropylimidazol-2-ylidene]", "r²SCAN+rVV10": -5.14, "rev-vdW-DF2": -4.39, "optB88-vdW": -4.66}, {"member": "OctSH [1-octanethiol]", "r²SCAN+rVV10": -0.44, "rev-vdW-DF2": -0.39, "optB88-vdW": -0.56}, {"member": "PhPO₃H₂ [phenylphosphonic acid]", "note": "It binds more strongly beyond a barrier to its entry. It's held by a transfer of charge, with no bond, and so this depends on its coverage.", "r²SCAN+rVV10": -0.97, "rev-vdW-DF2": -0.78, "optB88-vdW": -1.03}, {"member": "PhSH [benzenethiol]", "r²SCAN+rVV10": -4.02, "rev-vdW-DF2": -3.54, "optB88-vdW": -3.72}, {"member": "Si(nBu)(OH)₃ [butyltrihydroxysilane]", "note": "It binds more strongly beyond a barrier to its entry.", "r²SCAN+rVV10": -1.18, "rev-vdW-DF2": -0.77, "optB88-vdW": -1.04}, {"member": "Si(nPr)Cl₃ [trichloro(propyl)silane]", "r²SCAN+rVV10": -4.31, "rev-vdW-DF2": -3.66, "optB88-vdW": -3.91}, {"member": "SiH₃(nBu) [butylsilane]", "note": "It binds more strongly beyond a barrier to its entry.", "r²SCAN+rVV10": -0.51, "rev-vdW-DF2": -0.41, "optB88-vdW": -0.61}, {"member": "SiMe₂(NMe₂)₂ [bis(dimethylamino)dimethylsilane]", "r²SCAN+rVV10": -5.17, "rev-vdW-DF2": -4.42, "optB88-vdW": -4.66}, {"member": "SiMe₃(NHSiMe₃) [hexamethyldisilazane]", "r²SCAN+rVV10": -5.02, "rev-vdW-DF2": -4.32, "optB88-vdW": -4.58}, {"member": "SiPh(OMe)₃ [trimethoxy(phenyl)silane]", "r²SCAN+rVV10": -5.1, "rev-vdW-DF2": -4.4, "optB88-vdW": -4.64}, {"member": "aniline", "r²SCAN+rVV10": -3.96, "rev-vdW-DF2": -3.45, "optB88-vdW": -3.73}, {"member": "benzotriazole", "note": "It binds more strongly beyond a barrier to its entry.", "r²SCAN+rVV10": -0.44, "rev-vdW-DF2": -0.37, "optB88-vdW": -0.51}, {"member": "butanal", "r²SCAN+rVV10": -2.19, "rev-vdW-DF2": -1.49, "optB88-vdW": -1.86}, {"member": "ethanedithiol [1,2-ethanedithiol]", "r²SCAN+rVV10": -3.37, "rev-vdW-DF2": -2.56, "optB88-vdW": -2.85}, {"member": "hexyne [3-hexyne]", "r²SCAN+rVV10": -4.27, "rev-vdW-DF2": -3.55, "optB88-vdW": -3.8}, {"member": "iPrOH [isopropanol]", "note": "It binds more strongly beyond a barrier to its entry.", "r²SCAN+rVV10": -2.02, "rev-vdW-DF2": -1.22, "optB88-vdW": -1.59}, {"member": "nPrCOOH [butanoic acid]", "note": "It binds more strongly beyond a barrier to its entry. It's held by a transfer of charge, with no bond, and so this depends on its coverage.", "r²SCAN+rVV10": -0.79, "rev-vdW-DF2": -0.62, "optB88-vdW": -0.82}, {"member": "pyridine", "note": "It's held by a transfer of charge, with no bond, and so this depends on its coverage.", "r²SCAN+rVV10": -1.29, "rev-vdW-DF2": -1.0, "optB88-vdW": -1.24}, {"member": "pyrrole", "r²SCAN+rVV10": -3.75, "rev-vdW-DF2": -3.08, "optB88-vdW": -3.32}, {"member": "tBuCOOH [pivalic acid]", "note": "It binds more strongly beyond a barrier to its entry. It's held by a transfer of charge, with no bond, and so this depends on its coverage.", "r²SCAN+rVV10": -0.81, "rev-vdW-DF2": -0.6, "optB88-vdW": -0.8}, {"member": "thiophene", "r²SCAN+rVV10": -4.29, "rev-vdW-DF2": -3.69, "optB88-vdW": -3.93}, {"member": "toluidine [p-toluidine]", "note": "It binds more strongly beyond a barrier to its entry.", "r²SCAN+rVV10": -0.58, "rev-vdW-DF2": -0.48, "optB88-vdW": -0.65}, {"member": "triazole [1,2,4-triazole]", "r²SCAN+rVV10": -2.0, "rev-vdW-DF2": -1.33, "optB88-vdW": -1.63}]}, {"quantity": "the energy of the fastest reaction's top on the layer with one molecule missing, from the reactants, in eV"}]}